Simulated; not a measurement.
{"material": "amorphous Si₆₉Al₁₈Sc₁₃ oxynitride with 34% N", "family": "silicate, aluminate and oxynitride glasses", "design": {"Al": 18, "Mg": 0, "Sr": 0, "La": 0, "Y": 0, "Sc": 13, "Ta": 0, "Ti": 0, "nitrogen": 34}, "nominal_atomic_percent": {"Si": 26.78, "Al": 6.99, "Sc": 5.04, "O": 40.39, "N": 20.81}, "method": "One small cell of this glass, which a learned potential quenched from the melt. r²SCAN in the DFT code relaxed the atoms without spin, in a cell whose volume the potential had set, and HSE06 was run on the result. A gap lies between a cell's highest filled and lowest empty levels at Γ, so tail and defect states count. The formation energy is from the elements' crystals and O₂ and N₂ molecules, with no correction. The quench is many orders of magnitude faster than any real melt's, and the glass has no hydrogen or pores, so a deposited film may be denser or lighter. This composition may crystallise, unmix or lose nitrogen when it is really melted.", "check_against_measurements": "None of these values has been checked against measurements.", "atoms_in_the_cell": {"Al": 5, "N": 17, "O": 32, "Sc": 4, "Si": 22}, "shows_crystalline_order": false, "formation_energy_ev_per_atom": -2.315, "r2scan_gap_ev": 2.95, "hse06_gap_ev": 4.047, "relaxation": {"converged": true, "steps": 6, "energy_change_ev": -0.118, "largest_force_left_ev_per_angstrom": 0.055}, "structure_from_the_learned_potential": {"cubic_cell_side_angstrom": 9.994, "positions_angstrom": {"Al": [[7.87, 8.712, 5.65], [1.165, 4.824, 3.19], [6.834, 9.368, 8.764], [3.645, 4.152, 5.289], [0.621, 7.55, 4.333]], "N": [[2.654, 1.406, 2.674], [9.915, 3.973, 9.201], [3.855, 2.295, 4.988], [8.526, 0.522, 2.498], [6.136, 2.223, 2.951], [7.63, 5.3, 5.647], [0.943, 9.063, 3.153], [9.206, 6.733, 1.558], [7.103, 3.946, 8.029], [4.915, 9.421, 8.954], [0.711, 1.573, 4.531], [8.675, 2.602, 6.477], [4.348, 3.909, 2.018], [9.823, 5.823, 4.005], [9.917, 4.025, 2.088], [7.178, 4.88, 2.611], [2.288, 6.0, 2.343]], "O": [[4.29, 8.273, 6.452], [3.652, 9.119, 3.878], [2.081, 3.19, 0.74], [6.502, 3.299, 0.457], [7.001, 7.909, 4.405], [3.454, 4.91, 6.805], [9.877, 1.727, 0.44], [9.573, 9.0, 0.357], [6.057, 9.603, 1.97], [0.145, 5.371, 6.833], [9.541, 6.788, 8.941], [7.411, 9.173, 7.205], [4.982, 6.626, 2.129], [4.371, 5.36, 4.214], [7.73, 0.694, 9.64], [0.425, 0.822, 7.313], [7.171, 7.956, 9.856], [5.394, 2.023, 8.375], [8.964, 0.093, 5.094], [4.131, 1.527, 0.546], [2.364, 9.904, 5.933], [2.958, 8.837, 1.357], [6.284, 0.538, 4.58], [4.443, 4.369, 9.13], [2.09, 3.815, 4.299], [1.944, 5.69, 8.845], [2.126, 7.372, 5.168], [2.884, 1.25, 8.229], [9.35, 7.608, 5.67], [2.327, 8.768, 8.227], [6.116, 3.155, 5.572], [4.172, 6.861, 8.681]], "Sc": [[1.329, 7.443, 1.274], [8.565, 2.539, 8.593], [6.357, 6.149, 4.12], [5.074, 8.284, 1.039]], "Si": [[3.477, 5.393, 8.321], [3.351, 2.555, 1.521], [3.145, 8.588, 5.333], [2.331, 2.127, 4.21], [9.68, 1.429, 5.925], [3.888, 5.498, 2.576], [8.819, 5.318, 2.436], [5.821, 3.51, 8.96], [6.127, 3.65, 2.014], [6.787, 0.634, 2.952], [8.718, 7.512, 0.172], [7.406, 3.786, 6.377], [2.597, 9.658, 2.728], [8.898, 0.456, 0.793], [0.347, 5.42, 8.457], [4.299, 1.054, 9.022], [0.462, 3.319, 0.662], [1.933, 0.193, 7.468], [9.169, 5.916, 5.632], [5.497, 2.024, 4.578], [9.834, 0.34, 3.631], [3.934, 8.33, 8.048]]}}, "structure_relaxed_by_dft": {"cubic_cell_side_angstrom": 9.994, "positions_angstrom": {"Al": [[7.852, 8.701, 5.638], [1.143, 4.81, 3.201], [6.84, 9.352, 8.761], [3.669, 4.161, 5.285], [0.636, 7.543, 4.361]], "N": [[2.654, 1.406, 2.679], [9.899, 4.0, 9.225], [3.863, 2.303, 4.99], [8.522, 0.515, 2.497], [6.148, 2.231, 2.955], [7.635, 5.304, 5.661], [0.951, 9.06, 3.177], [9.235, 6.688, 1.515], [7.085, 3.961, 8.025], [4.918, 9.422, 8.951], [0.72, 1.572, 4.544], [8.655, 2.582, 6.491], [4.338, 3.919, 2.008], [9.817, 5.84, 3.998], [9.908, 3.998, 2.113], [7.163, 4.899, 2.605], [2.267, 5.997, 2.354]], "O": [[4.318, 8.251, 6.438], [3.662, 9.103, 3.87], [2.066, 3.181, 0.755], [6.495, 3.307, 0.451], [7.029, 7.89, 4.368], [3.479, 4.94, 6.796], [9.849, 1.729, 0.432], [9.579, 8.983, 0.369], [6.032, 9.612, 1.992], [0.166, 5.346, 6.817], [9.53, 6.805, 8.889], [7.381, 9.159, 7.193], [4.949, 6.642, 2.082], [4.371, 5.382, 4.199], [7.721, 0.672, 9.649], [0.443, 0.785, 7.293], [7.174, 7.94, 9.851], [5.382, 2.037, 8.372], [8.96, 0.09, 5.083], [4.137, 1.53, 0.557], [2.43, 9.935, 5.926], [2.959, 8.827, 1.375], [6.306, 0.543, 4.592], [4.422, 4.378, 9.142], [2.098, 3.814, 4.295], [1.939, 5.68, 8.838], [2.138, 7.39, 5.197], [2.874, 1.251, 8.245], [9.355, 7.606, 5.694], [2.351, 8.761, 8.181], [6.111, 3.186, 5.552], [4.174, 6.864, 8.686]], "Sc": [[1.3, 7.439, 1.334], [8.527, 2.582, 8.61], [6.368, 6.134, 4.144], [5.088, 8.28, 1.04]], "Si": [[3.469, 5.399, 8.317], [3.347, 2.559, 1.518], [3.171, 8.596, 5.331], [2.336, 2.139, 4.213], [9.676, 1.423, 5.939], [3.881, 5.514, 2.573], [8.807, 5.301, 2.429], [5.806, 3.525, 8.966], [6.123, 3.659, 2.017], [6.79, 0.643, 2.967], [8.725, 7.499, 0.153], [7.403, 3.783, 6.374], [2.607, 9.66, 2.736], [8.895, 0.443, 0.785], [0.339, 5.422, 8.44], [4.295, 1.055, 9.027], [0.445, 3.312, 0.673], [1.954, 0.191, 7.447], [9.169, 5.917, 5.637], [5.51, 2.029, 4.581], [9.831, 0.341, 3.635], [3.954, 8.322, 8.031]]}}, "run_times": ["a learned potential's quench at 7 K/ps in LAMMPS, 4 melts to a run, 4 runs (397 to 402 atoms): 3,249 to 3,276 s each on 4 vCPUs (Intel Xeon).", "a learned potential's quench of 6 small cells in LAMMPS (80 atoms): 176 s on 4 vCPUs (AMD EPYC).", "r²SCAN relaxation, 6 runs (77 to 80 atoms): 17 to 61 s each on 16 vCPUs (AMD EPYC, Intel Xeon).", "r²SCAN single point, 6 runs (77 to 80 atoms): 6 to 10 s each on 16 vCPUs (AMD EPYC, Intel Xeon).", "HSE06 single point, 6 runs (77 to 80 atoms): 11 to 26 s each on 16 vCPUs (AMD EPYC, Intel Xeon)."]}